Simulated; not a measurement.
{"series": "Adsorption of CF4 on Si(111)", "what_changes": "how the surface is ended", "about": "These values are gathered from the members' own records, and the series may have further members that aren't given here. A pair of members is compared in the methods that have both. The methods disagree on it if two put it in opposite orders, each by more than any stated margin, and it's otherwise too close to tell if one is within that margin. Signs are counted likewise. A percentage is null where the mean size is within the margin. Agreement between methods doesn't show that they're right.", "quantities": [{"quantity": "adsorption energy, in eV", "methods_and_checks": ["Plane-wave PAW DFT, with one adsorbate in a periodic slab's cell. A learned potential proposed the poses, r²SCAN+rVV10 relaxed the best, and the other functionals took its lowest structure, which they relaxed again on metals and left as it was elsewhere, so another form may be lower in them. Each value is for the lowest structure found in which the adsorbate stays whole, counted from the clean slab and the free adsorbate, and is negative for binding. A member that reacted in every start, or in effect in its lowest structure, is missing. Reactions weren't searched for and no barrier was calculated, so a member with no remark on a lower product may be only metastable too. Members can also differ in their cell, as each one's coverage shows, and unlike surfaces in their slab's thickness and in how fully they're ended."], "members": [{"member": "Si(111), with one CH₃ on each top Si atom", "note": "0.9 per nm²; no bond to the surface; its class is unchecked against measurements", "r²SCAN+rVV10": -0.16, "rev-vdW-DF2": -0.12, "RPBE-D3": -0.1, "HSE06-D3": -0.11, "ωB97M-V": -0.16}, {"member": "Si(111), with one Cl on each top Si atom", "note": "0.9 per nm²; no bond to the surface; its class is unchecked against measurements", "r²SCAN+rVV10": -0.16, "rev-vdW-DF2": -0.12, "RPBE-D3": -0.09, "HSE06-D3": -0.11, "ωB97M-V": -0.15}, {"member": "Si(111), with one H on each top Si atom", "note": "0.9 per nm²; no bond to the surface; its class is unchecked against measurements", "r²SCAN+rVV10": -0.13, "rev-vdW-DF2": -0.11, "RPBE-D3": -0.09, "HSE06-D3": -0.11, "ωB97M-V": -0.14}], "agreement": {"margin": 0.05, "all methods": {"on_each_member's_sign": {"agree": 3, "disagree": 0}, "on_each_pair's_order": {"agree": 0, "disagree": 0, "too_close_to_tell": 3}}, "rev-vdW-DF2 against r²SCAN+rVV10": {"on_each_member's_sign": {"agree": 3, "disagree": 0}, "on_each_pair's_order": {"agree": 0, "disagree": 0, "too_close_to_tell": 3}, "mean_difference": 0.0333, "mean_absolute_difference_as_percent_of_the_mean_size": 22.2, "mean_absolute_difference_in_changes_between_members_as_percent_of_their_mean_size": null}, "RPBE-D3 against r²SCAN+rVV10": {"on_each_member's_sign": {"agree": 3, "disagree": 0}, "on_each_pair's_order": {"agree": 0, "disagree": 0, "too_close_to_tell": 3}, "mean_difference": 0.0567, "mean_absolute_difference_as_percent_of_the_mean_size": 37.8, "mean_absolute_difference_in_changes_between_members_as_percent_of_their_mean_size": null}, "HSE06-D3 against r²SCAN+rVV10": {"on_each_member's_sign": {"agree": 3, "disagree": 0}, "on_each_pair's_order": {"agree": 0, "disagree": 0, "too_close_to_tell": 3}, "mean_difference": 0.04, "mean_absolute_difference_as_percent_of_the_mean_size": 26.7, "mean_absolute_difference_in_changes_between_members_as_percent_of_their_mean_size": null}, "ωB97M-V against r²SCAN+rVV10": {"on_each_member's_sign": {"agree": 3, "disagree": 0}, "on_each_pair's_order": {"agree": 0, "disagree": 0, "too_close_to_tell": 3}, "mean_difference": 0.0, "mean_absolute_difference_as_percent_of_the_mean_size": 4.4, "mean_absolute_difference_in_changes_between_members_as_percent_of_their_mean_size": null}}}]}